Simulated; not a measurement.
{"series": "Ordered monolayers: R = phenyl; bare RuO₂(110); 2.55 molecules per nm²", "what_changes": "the head", "about": "These values are gathered from the members' own records, and the series may have further members that aren't given here. A pair of members is compared in the methods that have both. The methods disagree on it if two put it in opposite orders, each by more than any stated margin, and it's otherwise too close to tell if one is within that margin. Signs are counted likewise. A percentage is null where the mean size is within the margin. Agreement between methods doesn't show that they're right.", "quantities": [{"quantity": "the energy of the equation, per molecule, in eV", "methods_and_checks": ["Plane-wave PAW DFT in VASP 6.6.1, at 0 K with no vibrations. rev-vdW-DF2 relaxed the structures, and r²SCAN+rVV10, optB88-vdW and BEEF-vdW are single points on those. These calculations missed our marks against measured monolayers, as their changes of work function are off by 69 to 87%, mostly too negative, and their energies are unchecked. A second, harder search of 55 random layers found a packing over 0.1 eV lower for 3 of them, by up to 0.3 eV (16%). It moved their changes of work function, which depend strongly on the packing, by about 0.14 eV (12%) on average, and by up to 1.6 eV."], "members": [{"member": "R–COOH → RCOO* + H*", "note": "A run with spin in rev-vdW-DF2, on the relaxations' k-points, kept 1.2 μB a cell, which the values leave out.", "rev-vdW-DF2": -2.89, "r²SCAN+rVV10": -3.15, "optB88-vdW": -3.08, "BEEF-vdW": -2.45}, {"member": "R–NH₂ → RNH₂*", "note": "A run with spin in rev-vdW-DF2, on the relaxations' k-points, kept 1.3 μB a cell, which the values leave out.", "rev-vdW-DF2": -2.3, "r²SCAN+rVV10": -2.43, "optB88-vdW": -2.49, "BEEF-vdW": -1.73}, {"member": "R–OH → RO* + H*", "note": "A run with spin in rev-vdW-DF2, on the relaxations' k-points, kept 1.2 μB a cell, which the values leave out.", "rev-vdW-DF2": -2.44, "r²SCAN+rVV10": -2.63, "optB88-vdW": -2.63, "BEEF-vdW": -1.76}, {"member": "R–PO(OH)₂ → RPO₃H* + H*", "note": "A run with spin in rev-vdW-DF2, on the relaxations' k-points, kept 1.2 μB a cell, which the values leave out.", "rev-vdW-DF2": -3.79, "r²SCAN+rVV10": -4.1, "optB88-vdW": -4.02, "BEEF-vdW": -3.14}, {"member": "R–SH → RS* + H*", "note": "A run with spin in rev-vdW-DF2, on the relaxations' k-points, kept 1.1 μB a cell, which the values leave out.", "rev-vdW-DF2": -2.56, "r²SCAN+rVV10": -2.78, "optB88-vdW": -2.74, "BEEF-vdW": -2.05}, {"member": "R–SO₃H → RSO₃* + H*", "note": "A run with spin in rev-vdW-DF2, on the relaxations' k-points, kept 1.2 μB a cell, which the values leave out.", "rev-vdW-DF2": -3.34, "r²SCAN+rVV10": -3.67, "optB88-vdW": -3.63, "BEEF-vdW": -2.84}], "agreement": {"margin": 0.1, "all methods": {"on_each_member's_sign": {"agree": 6, "disagree": 0}, "on_each_pair's_order": {"agree": 14, "disagree": 0, "too_close_to_tell": 1}}, "r²SCAN+rVV10 against rev-vdW-DF2": {"on_each_member's_sign": {"agree": 6, "disagree": 0}, "on_each_pair's_order": {"agree": 15, "disagree": 0}, "mean_difference": -0.24, "mean_absolute_difference_as_percent_of_the_mean_size": 8.3, "mean_absolute_difference_in_changes_between_members_as_percent_of_their_mean_size": 13.4}, "optB88-vdW against rev-vdW-DF2": {"on_each_member's_sign": {"agree": 6, "disagree": 0}, "on_each_pair's_order": {"agree": 15, "disagree": 0}, "mean_difference": -0.212, "mean_absolute_difference_as_percent_of_the_mean_size": 7.3, "mean_absolute_difference_in_changes_between_members_as_percent_of_their_mean_size": 6.4}, "BEEF-vdW against rev-vdW-DF2": {"on_each_member's_sign": {"agree": 6, "disagree": 0}, "on_each_pair's_order": {"agree": 14, "disagree": 0, "too_close_to_tell": 1}, "mean_difference": 0.558, "mean_absolute_difference_as_percent_of_the_mean_size": 19.3, "mean_absolute_difference_in_changes_between_members_as_percent_of_their_mean_size": 16.3}}}, {"quantity": "the change of work function, in eV", "methods_and_checks": ["Plane-wave PAW DFT in VASP 6.6.1, at 0 K with no vibrations. rev-vdW-DF2 relaxed the structures, and r²SCAN+rVV10, optB88-vdW and BEEF-vdW are single points on those. These calculations missed our marks against measured monolayers, as their changes of work function are off by 69 to 87%, mostly too negative, and their energies are unchecked. A second, harder search of 55 random layers found a packing over 0.1 eV lower for 3 of them, by up to 0.3 eV (16%). It moved their changes of work function, which depend strongly on the packing, by about 0.14 eV (12%) on average, and by up to 1.6 eV."], "members": [{"member": "R–COOH → RCOO* + H*", "note": "A run with spin in rev-vdW-DF2, on the relaxations' k-points, kept 1.2 μB a cell, which the values leave out.", "rev-vdW-DF2": -1.38, "r²SCAN+rVV10": -1.32, "optB88-vdW": -1.38, "BEEF-vdW": -1.28}, {"member": "R–NH₂ → RNH₂*", "note": "A run with spin in rev-vdW-DF2, on the relaxations' k-points, kept 1.3 μB a cell, which the values leave out.", "rev-vdW-DF2": -1.45, "r²SCAN+rVV10": -1.39, "optB88-vdW": -1.45, "BEEF-vdW": -1.41}, {"member": "R–OH → RO* + H*", "note": "A run with spin in rev-vdW-DF2, on the relaxations' k-points, kept 1.2 μB a cell, which the values leave out.", "rev-vdW-DF2": -0.79, "r²SCAN+rVV10": -0.68, "optB88-vdW": -0.79, "BEEF-vdW": -0.71}, {"member": "R–PO(OH)₂ → RPO₃H* + H*", "note": "A run with spin in rev-vdW-DF2, on the relaxations' k-points, kept 1.2 μB a cell, which the values leave out.", "rev-vdW-DF2": -1.08, "r²SCAN+rVV10": -0.98, "optB88-vdW": -1.07, "BEEF-vdW": -0.97}, {"member": "R–SH → RS* + H*", "note": "A run with spin in rev-vdW-DF2, on the relaxations' k-points, kept 1.1 μB a cell, which the values leave out.", "rev-vdW-DF2": -1.19, "r²SCAN+rVV10": -1.14, "optB88-vdW": -1.19, "BEEF-vdW": -1.12}, {"member": "R–SO₃H → RSO₃* + H*", "note": "A run with spin in rev-vdW-DF2, on the relaxations' k-points, kept 1.2 μB a cell, which the values leave out.", "rev-vdW-DF2": -0.64, "r²SCAN+rVV10": -0.5, "optB88-vdW": -0.63, "BEEF-vdW": -0.52}], "agreement": {"margin": 0.3, "all methods": {"on_each_member's_sign": {"agree": 6, "disagree": 0}, "on_each_pair's_order": {"agree": 8, "disagree": 0, "too_close_to_tell": 7}}, "r²SCAN+rVV10 against rev-vdW-DF2": {"on_each_member's_sign": {"agree": 6, "disagree": 0}, "on_each_pair's_order": {"agree": 8, "disagree": 0, "too_close_to_tell": 7}, "mean_difference": 0.0867, "mean_absolute_difference_as_percent_of_the_mean_size": 8.0, "mean_absolute_difference_in_changes_between_members_as_percent_of_their_mean_size": 10.8}, "optB88-vdW against rev-vdW-DF2": {"on_each_member's_sign": {"agree": 6, "disagree": 0}, "on_each_pair's_order": {"agree": 8, "disagree": 0, "too_close_to_tell": 7}, "mean_difference": 0.00333, "mean_absolute_difference_as_percent_of_the_mean_size": 0.3, "mean_absolute_difference_in_changes_between_members_as_percent_of_their_mean_size": 1.3}, "BEEF-vdW against rev-vdW-DF2": {"on_each_member's_sign": {"agree": 6, "disagree": 0}, "on_each_pair's_order": {"agree": 8, "disagree": 0, "too_close_to_tell": 7}, "mean_difference": 0.0867, "mean_absolute_difference_as_percent_of_the_mean_size": 8.0, "mean_absolute_difference_in_changes_between_members_as_percent_of_their_mean_size": 9.1}}}]}